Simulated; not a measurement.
{"series": "Wet etching of WO₂(OH)–OWO₂OH by water", "what_changes": "the number of explicit waters", "about": "These values are gathered from the members' own records, and the series may have further members that aren't given here. A pair of members is compared in the methods that have both. The methods disagree on it if two put it in opposite orders, each by more than any stated margin, and it's otherwise too close to tell if one is within that margin. Signs are counted likewise. A percentage is null where the mean size is within the margin. Agreement between methods doesn't show that they're right.", "quantities": [{"quantity": "the free-energy barrier at 25 °C, in kJ/mol, as the largest rise from the separate reactants, their complex or an intermediate", "methods_and_checks": ["Each cluster is a free molecule, whose name gives the bond that breaks after a dash, or as atoms 1 and 2 of its SMILES, and one step's rate isn't a film's etch rate. The functionals' values are def2-TZVPD single points by PySCF 2.15.1, in SMD water unless another continuum is named, on B3LYP-D4's structures, which a learned potential proposed, and with B3LYP-D4's vibrations. Any CCSD(T) is Psi4 1.11's DLPNO, with MP2's correction to the basis limit and ωB97M-V's solvation. The separate reactants are the cluster alone, and the etchant with its waters, each at 1 mol/L but for water, which is pure. Every method's barrier is along the path whose top is the lowest found by ωB97M-V, though it may start from a minimum beside that path, and every method's highest free energy is on that same path, which needn't be the lowest by the other methods. These calculations missed their check against measurements. ωB97M-V's barriers are 13 kJ/mol (17%) off on average for molecules in water, and order 49 of 53 clearly different pairs rightly, but its differences are about as far off as the measured ones are large. Against films' etch rates it's 27 kJ/mol (30%) off for Si, Ge and their compounds, and 44 (54%) too low for metals' oxides. It orders only 24 of 35 clear pairs of films rightly, and wrongly makes nitride faster than silica in dilute HF, and Ge slower than Si in H₂O₂.", "A metal starts with at most four neighbours here, fewer than it has in many solids, and so may react far more easily than its film. Its levels include its uptake of water, which is taken to be fast, so they aren't like for like with a nonmetal's. It can take up only the case's own few waters, which it shares with any second metal, so it may still have too few."], "members": [{"member": "no further water molecules", "note": "Hydrolysis.", "ωB97M-V": 25.5, "PBE0-D3(BJ)": 25.8, "r²SCAN-D4": 23.9, "LC-ωPBE-D3(BJ)": 27.8, "ωB97M-V in C-PCM": 54.6}, {"member": "1 further water molecule", "note": "Hydrolysis.", "ωB97M-V": 34.2, "PBE0-D3(BJ)": 32.2, "r²SCAN-D4": 32.7, "LC-ωPBE-D3(BJ)": 36.9, "ωB97M-V in C-PCM": 42.9}, {"member": "2 further water molecules", "note": "Hydrolysis. Its record lists a doubt.", "ωB97M-V": 24.0, "PBE0-D3(BJ)": 23.6, "r²SCAN-D4": 21.0, "LC-ωPBE-D3(BJ)": 23.9, "ωB97M-V in C-PCM": 23.0}, {"member": "3 further water molecules", "note": "Hydrolysis.", "ωB97M-V": 35.4, "PBE0-D3(BJ)": 26.0, "r²SCAN-D4": 32.4, "LC-ωPBE-D3(BJ)": 36.9, "ωB97M-V in C-PCM": 35.7}, {"member": "4 further water molecules", "note": "Hydrolysis.", "ωB97M-V": 43.0, "PBE0-D3(BJ)": 42.9, "r²SCAN-D4": 46.2, "LC-ωPBE-D3(BJ)": 43.6, "ωB97M-V in C-PCM": 45.7}, {"member": "6 further water molecules", "note": "Hydrolysis.", "ωB97M-V": 52.0, "PBE0-D3(BJ)": 45.6, "r²SCAN-D4": 50.8, "LC-ωPBE-D3(BJ)": 51.1, "ωB97M-V in C-PCM": 65.3}], "agreement": {"margin": 4.0, "all methods": {"on_each_member's_sign": {"agree": 6, "disagree": 0}, "on_each_pair's_order": {"agree": 7, "disagree": 3, "too_close_to_tell": 5}}, "PBE0-D3(BJ) against ωB97M-V": {"on_each_member's_sign": {"agree": 6, "disagree": 0}, "on_each_pair's_order": {"agree": 10, "disagree": 0, "too_close_to_tell": 5}, "mean_difference": -3.0, "mean_absolute_difference_as_percent_of_the_mean_size": 8.7, "mean_absolute_difference_in_changes_between_members_as_percent_of_their_mean_size": 35.6}, "r²SCAN-D4 against ωB97M-V": {"on_each_member's_sign": {"agree": 6, "disagree": 0}, "on_each_pair's_order": {"agree": 13, "disagree": 0, "too_close_to_tell": 2}, "mean_difference": -1.18, "mean_absolute_difference_as_percent_of_the_mean_size": 6.3, "mean_absolute_difference_in_changes_between_members_as_percent_of_their_mean_size": 18.8}, "LC-ωPBE-D3(BJ) against ωB97M-V": {"on_each_member's_sign": {"agree": 6, "disagree": 0}, "on_each_pair's_order": {"agree": 13, "disagree": 0, "too_close_to_tell": 2}, "mean_difference": 1.02, "mean_absolute_difference_as_percent_of_the_mean_size": 3.8, "mean_absolute_difference_in_changes_between_members_as_percent_of_their_mean_size": 13.5}, "ωB97M-V in C-PCM against ωB97M-V": {"on_each_member's_sign": {"agree": 6, "disagree": 0}, "on_each_pair's_order": {"agree": 9, "disagree": 3, "too_close_to_tell": 3}, "mean_difference": 8.85, "mean_absolute_difference_as_percent_of_the_mean_size": 25.7, "mean_absolute_difference_in_changes_between_members_as_percent_of_their_mean_size": 100.9}}}, {"quantity": "the path's highest free energy above the separate reactants at 25 °C, in kJ/mol", "methods_and_checks": ["Each cluster is a free molecule, whose name gives the bond that breaks after a dash, or as atoms 1 and 2 of its SMILES, and one step's rate isn't a film's etch rate. The functionals' values are def2-TZVPD single points by PySCF 2.15.1, in SMD water unless another continuum is named, on B3LYP-D4's structures, which a learned potential proposed, and with B3LYP-D4's vibrations. Any CCSD(T) is Psi4 1.11's DLPNO, with MP2's correction to the basis limit and ωB97M-V's solvation. The separate reactants are the cluster alone, and the etchant with its waters, each at 1 mol/L but for water, which is pure. Every method's barrier is along the path whose top is the lowest found by ωB97M-V, though it may start from a minimum beside that path, and every method's highest free energy is on that same path, which needn't be the lowest by the other methods. These calculations missed their check against measurements. ωB97M-V's barriers are 13 kJ/mol (17%) off on average for molecules in water, and order 49 of 53 clearly different pairs rightly, but its differences are about as far off as the measured ones are large. Against films' etch rates it's 27 kJ/mol (30%) off for Si, Ge and their compounds, and 44 (54%) too low for metals' oxides. It orders only 24 of 35 clear pairs of films rightly, and wrongly makes nitride faster than silica in dilute HF, and Ge slower than Si in H₂O₂.", "A metal starts with at most four neighbours here, fewer than it has in many solids, and so may react far more easily than its film. Its levels include its uptake of water, which is taken to be fast, so they aren't like for like with a nonmetal's. It can take up only the case's own few waters, which it shares with any second metal, so it may still have too few."], "members": [{"member": "no further water molecules", "ωB97M-V": 25.0, "PBE0-D3(BJ)": 25.8, "r²SCAN-D4": 19.6, "LC-ωPBE-D3(BJ)": 27.8, "ωB97M-V in C-PCM": 45.3}, {"member": "1 further water molecule", "ωB97M-V": 13.9, "PBE0-D3(BJ)": 19.9, "r²SCAN-D4": 8.0, "LC-ωPBE-D3(BJ)": 17.7, "ωB97M-V in C-PCM": 9.5}, {"member": "2 further water molecules", "ωB97M-V": -3.6, "PBE0-D3(BJ)": 1.0, "r²SCAN-D4": -13.7, "LC-ωPBE-D3(BJ)": -3.0, "ωB97M-V in C-PCM": -24.3}, {"member": "3 further water molecules", "ωB97M-V": -12.1, "PBE0-D3(BJ)": -3.0, "r²SCAN-D4": -18.7, "LC-ωPBE-D3(BJ)": -11.4, "ωB97M-V in C-PCM": -43.6}, {"member": "4 further water molecules", "ωB97M-V": -11.2, "PBE0-D3(BJ)": 6.2, "r²SCAN-D4": -15.2, "LC-ωPBE-D3(BJ)": -11.4, "ωB97M-V in C-PCM": -42.5}, {"member": "6 further water molecules", "ωB97M-V": -23.2, "PBE0-D3(BJ)": -13.6, "r²SCAN-D4": -31.9, "LC-ωPBE-D3(BJ)": -27.7, "ωB97M-V in C-PCM": -51.8}], "agreement": {"margin": 4.0, "all methods": {"on_each_member's_sign": {"agree": 3, "disagree": 1, "too_close_to_tell": 2}, "on_each_pair's_order": {"agree": 12, "disagree": 1, "too_close_to_tell": 2}}, "PBE0-D3(BJ) against ωB97M-V": {"on_each_member's_sign": {"agree": 3, "disagree": 1, "too_close_to_tell": 2}, "on_each_pair's_order": {"agree": 12, "disagree": 1, "too_close_to_tell": 2}, "mean_difference": 7.92, "mean_absolute_difference_as_percent_of_the_mean_size": 53.4, "mean_absolute_difference_in_changes_between_members_as_percent_of_their_mean_size": 31.0}, "r²SCAN-D4 against ωB97M-V": {"on_each_member's_sign": {"agree": 5, "disagree": 0, "too_close_to_tell": 1}, "on_each_pair's_order": {"agree": 13, "disagree": 0, "too_close_to_tell": 2}, "mean_difference": -6.78, "mean_absolute_difference_as_percent_of_the_mean_size": 45.7, "mean_absolute_difference_in_changes_between_members_as_percent_of_their_mean_size": 12.6}, "LC-ωPBE-D3(BJ) against ωB97M-V": {"on_each_member's_sign": {"agree": 5, "disagree": 0, "too_close_to_tell": 1}, "on_each_pair's_order": {"agree": 14, "disagree": 0, "too_close_to_tell": 1}, "mean_difference": 0.533, "mean_absolute_difference_as_percent_of_the_mean_size": 14.2, "mean_absolute_difference_in_changes_between_members_as_percent_of_their_mean_size": 15.5}, "ωB97M-V in C-PCM against ωB97M-V": {"on_each_member's_sign": {"agree": 5, "disagree": 0, "too_close_to_tell": 1}, "on_each_pair's_order": {"agree": 14, "disagree": 0, "too_close_to_tell": 1}, "mean_difference": -16.0, "mean_absolute_difference_as_percent_of_the_mean_size": 153.7, "mean_absolute_difference_in_changes_between_members_as_percent_of_their_mean_size": 106.4}}}]}